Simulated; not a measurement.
{"reaction": "CuCl + H2O → CuH(OH)Cl", "what": "Oxidative addition in the gas: the metal inserts into the O–H bond of H2O.", "about": "One reaction of two uncharged molecules in the gas. The first is a precursor for atomic layer or chemical vapour deposition, a fragment of one or the product of its earlier exchanges, and the other a co-reactant, etchant, by-product or radical that it may meet. Such reactions run where doses overlap, and are only analogues of those on a surface. The reaction was listed by rule, so the same pair may react faster in another way, and its molecules may never have been made. Each is taken as a monomer, though some, such as BH3 and many of Al's, dimerise. Formulas show which atoms are joined, and no multiple bonds.", "method": {"program": "PySCF 2.15.1, in Gaussian basis sets with density fitting. Elements beyond Kr have scalar-relativistic core potentials, and lighter ones no relativity.", "search": "The learned potential OrbMol-v2 searched each molecule's shapes, conformers and spins. It sought the path from random guesses with the bonds half made, and by drawing the free molecules together, and followed each saddle down on both sides. Isomers of one complex are taken to interconvert freely.", "structures": "The lowest few forms of each molecule and the lowest path's saddles were relaxed in ωB97X-D3(BJ), in def2-TZVP with def2-SVP on C and H. So were that path's intermediates, and the reactants' complex and the deepest one where the potential binds them by over 34 kJ/mol, in one whole spin. That functional also gave the harmonic vibrations (by finite differences), the dipoles, the Mayer bond orders and the Hirshfeld charges, whose free atoms are spherical, spin-restricted Hartree–Fock ones.", "energies": "Single points on those structures in def2-TZVPD, with no counterpoise correction. ωB97M-V is the main method, and each molecule has the spin that is lowest in it. Open shells are unrestricted, and so is a singlet saddle, pair's complex or molecule with a partly filled d shell, where ωB97X-D3(BJ) finds that lower. Those states were tested for stability only in that functional, from which the others start. The d⁰ molecules of Cr, Ru and Os were tested too, unless a doubt says otherwise, but are taken as open shells only where all four functionals prefer that by 8 kJ/mol or more, since exact exchange favours it. Other singlet molecules are restricted and untested. r²SCAN has no exact exchange, and usually puts barriers too low. Spin–orbit coupling is left out, but for the levels of free O, OH and halogen atoms, which are from separate first-order PBE0 runs in our DFT code.", "CCSD(T)": "On restricted Hartree–Fock orbitals with a frozen core, in def2-TZVPP, plus MP2's change on going to def2-QZVPP. It isn't extrapolated to a complete basis. Transition metals' outer s and p shells, and the d shells of Ga to Br and In to I, are correlated in these valence bases with no counterpoise correction, which overbinds their saddles and complexes (by up to 26 kJ/mol, or 39%, in a few tests in MP2).", "thermal_terms": "Ideal gases at 1 bar, of rigid rotors with unscaled harmonic vibrations, each in one conformer. The entropy of modes under about 100 cm⁻¹ is damped by Grimme's formula. All the methods share these terms.", "rates": "Transition-state theory from the free reactants over each saddle, with Eckart's tunnelling. That is in series with their meeting, as hard spheres 5 Å across, and with the products' parting, by detailed balance with such a meeting (or for a single product, with its falling apart at kT/h). They're forward rates, in the limit of high pressure, with any complex in a steady state. An error of 10 kJ/mol changes one eightfold at 300 °C. The shared entropies' error can be tenfold too, and isn't in the spread."}, "known_errors": ["Against measurements on small molecules, ωB97M-V missed three of our five marks. Its reaction enthalpies are off by 7 kJ/mol on average (8%) in 27 cases with no transition metal, which passed, and by 20 (24%) in 14 with one, which missed. Its 16 rates of abstraction are off threefold on average, which passed. Its 12 other rates are off twentyfold, and their changes between like cases by 106%, which missed. The worst are its only two of transition metals: Ti(NMe2)4 with NH3 is ten million times too slow, for no known reason, and Fe(CO)4 with H2, which changes spin, 20,000 times too fast. Its 20 activation energies are off by 7 kJ/mol (42%), which missed. In that order CCSD(T), which lacks that Ti case, is off by 6%, 16%, elevenfold, eightfold and 21%. Four more cases have no calculated rate. Nearly all the rates are of silanes and germanes, and none is of Mo, W, Ru, Rh or Ir, nor of an exchange between centres, a silylation, an addition to an oxo or a transfer of O.", "In 47 random cases with a rate, most of them small, a separate search from other random starts gave one over ten times higher in 1 (2%), by 300,000 times, and over ten times lower in 2.", "DFT refines only the potential's lowest saddle for a stage, unless that fails. "], "caution": "Some of these results are doubtful; see the notes after them.", "molecules": {"CuCl": {"spin": "singlet", "charges_e": ["Cu +0.42"], "dipole_D": 5.57, "symmetry_number": 1}, "H2O": {"spin": "singlet", "reacting_bonds": ["O–H 0.96 Å, order 1.00"], "dipole_D": 2.05, "symmetry_number": 2}, "CuH(OH)Cl": {"spin": "triplet", "reacting_bonds": ["Cu–O 1.76 Å, order 1.00", "Cu–H 1.62 Å, order 0.61"], "charges_e": ["Cu +0.55"], "dipole_D": 2.56, "symmetry_number": 1}}, "the_parted_bond_in_the_product": "O–H 2.71 Å, order 0.05", "reaction_enthalpy_at_298_K_kJ_mol": {"ωB97M-V": 257.8, "PW6B95-D3(BJ)": 237.4, "PBE0-D3(BJ)": 223.5, "r²SCAN-D4": 144.6, "CCSD(T)": 252.8, "range": "113.2 kJ/mol, 51% of their mean size", "signs": "agree"}, "of_which_zero_point_kJ_mol": -12.0, "reaction_entropy_at_298_K_J_mol_K": -98.0, "ωB97M-V_reaction_free_energy_at_1_bar_kJ_mol": {"100 °C": 294.5, "200 °C": 304.4, "300 °C": 313.9, "400 °C": 323.3}, "paths": [{"whole_spin": "singlet", "tries": 192, "path": "The lowest found, which DFT didn't confirm whole, so it has no rate. A lower one may exist.", "stages": [{"no_saddle_in_DFT": "The potential has one between the reactants' complex and the product. DFT converged one from it, but its descents didn't reach those minima.", "electronic_energy_of_the_potentials_saddle_over_the_free_reactants_kJ_mol": {"ωB97M-V": 134.3, "PW6B95-D3(BJ)": 128.7, "PBE0-D3(BJ)": 118.1, "r²SCAN-D4": 46.3, "range": "88.0 kJ/mol, 82% of their mean size", "signs": "agree"}}], "lowest_complexes_found": [{"what": "the reactants' complex", "enthalpy_over_the_free_reactants_at_298_K_kJ_mol": {"ωB97M-V": -105.5, "PW6B95-D3(BJ)": -102.8, "PBE0-D3(BJ)": -106.4, "r²SCAN-D4": -124.1, "range": "21.3 kJ/mol, 19% of their mean size", "signs": "agree"}, "entropy_at_298_K_J_mol_K": -122.7, "parting": ["O–H 0.97 Å, order 0.96"], "forming": ["Cu–O 1.97 Å, order 0.37", "Cu–H 2.53 Å, order 0.00"], "charge_on_the_first_reactants_atoms_e": -0.2}]}, {"whole_spin": "triplet", "tries": 192, "path": "The lowest found. A lower one may exist.", "stages": [{"saddle_between": "the reactants' complex and the product, by descents in DFT", "imaginary_mode_cm-1": "1242i", "enthalpy_over_the_free_reactants_at_298_K_kJ_mol": {"ωB97M-V": 293.4, "PW6B95-D3(BJ)": 277.4, "PBE0-D3(BJ)": 261.7, "r²SCAN-D4": 210.5, "CCSD(T)": 290.5, "range": "82.9 kJ/mol, 31% of their mean size", "signs": "agree"}, "of_which_zero_point_kJ_mol": -12.1, "entropy_at_298_K_J_mol_K": -109.3, "parting": ["O–H 1.37 Å, order 0.32"], "forming": ["Cu–O 1.92 Å, order 0.61", "Cu–H 1.77 Å, order 0.59"], "charge_on_the_first_reactants_atoms_e": 0.17, "spin_on_them": 1.21, "structure_Å": "Cu 0.00 0.00 0.00; Cl -1.17 0.98 -1.42; O -0.73 -0.76 1.61; H 0.60 -0.96 1.35; H -1.13 -1.63 1.43"}]}], "rates": {"whole_spin": "triplet", "caution": "The singlet path has no rate, and may lie lower, so the real rate may be far higher than the one given.", "°C": [100, 200, 300, 400], "log10_rate_constant_cm3_per_molecule_and_s": {"ωB97M-V": [-52.7, -44.1, -38.3, -34.3], "PW6B95-D3(BJ)": [-50.5, -42.3, -36.9, -33.0], "PBE0-D3(BJ)": [-48.3, -40.6, -35.4, -31.8], "r²SCAN-D4": [-41.1, -34.9, -30.8, -27.8], "CCSD(T)": [-52.3, -43.7, -38.1, -34.0], "range": [11.6, 9.2, 7.5, 6.5]}, "ωB97M-V_log10_chance_per_collision": [-43.5, -34.9, -29.2, -25.1], "ωB97M-V_limited_at_300_°C_by": "a saddle", "ωB97M-V_tunnelling_factor_at_the_highest_saddle": [2.8, 1.9, 1.5, 1.3]}, "doubts": ["A single product has to lose its energy in collisions, so at a reactor's low pressure the rate can be far lower, or the product may fall apart in another way.", "The singlet path has no rate, and may lie lower, so the real rate may be far higher than the one given.", "Some of these results are doubtful; see the notes after them."], "notes_on_the_results": {"caution": ["No singlet minimum was found for CuH(OH)Cl. In ωB97X-D3(BJ) every such start rearranged, the best to a form at least 372 kJ/mol lower, in which a new H–O bond has formed and a ligand has left the Cu. So the values below are for a high-lying triplet, and not for what the pair would really form."], "doubts": ["CCSD(T) is unsure for CuH(OH)Cl, whose T1 diagnostic is 0.080.", "In ωB97X-D3(BJ) CuH(OH)Cl has a singlet form at least 372 kJ/mol lower, in which a new H–O bond has formed and a ligand has left the Cu, so it may not last.", "The rate is the triplet path's, which the reactants in their lowest spins can reach only by a change of spin. That crossing wasn't calculated, and can make it far slower."]}, "run_times": ["search over shapes, conformers and spins, with the learned potential OrbMol-v2, 3 runs (2 to 5 atoms): 8 to 25 s each on 4 vCPUs (AMD EPYC, Intel Xeon).", "ωB97X-D3(BJ) relaxations and vibrations, and single points in four functionals, in PySCF, 2 runs (2 to 5 atoms): 22 to 618 s each on 16 vCPUs (AMD EPYC).", "ωB97X-D3(BJ) relaxations and vibrations, and single points in four functionals, in PySCF (3 atoms): 18 s on 4 vCPUs (AMD EPYC).", "search for a reaction's path, with the learned potential OrbMol-v2, 4 runs (5 atoms): 70 to 112 s each on 16 vCPUs (AMD EPYC, Intel Xeon).", "ωB97X-D3(BJ) saddle search and vibrations, and single points in four functionals, in PySCF, 2 runs (5 atoms): 902 to 1,051 s each on 4 vCPUs (AMD EPYC).", "ωB97X-D3(BJ) relaxation of a complex, its vibrations, and single points in four functionals, in PySCF (5 atoms): 160 s on 4 vCPUs (AMD EPYC).", "CCSD(T) in a triple-zeta basis, and MP2 in that and a quadruple-zeta one, in PySCF, 2 runs (5 atoms): 651 to 1,098 s each on 8 vCPUs (AMD EPYC, Intel Xeon).", "CCSD(T) in a triple-zeta basis, and MP2 in that and a quadruple-zeta one, in PySCF, 2 runs (2 to 3 atoms): 5 to 59 s each on 4 vCPUs (AMD EPYC)."]}